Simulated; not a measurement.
{"material": "amorphous Si₇₇Mg₂₃ oxynitride with 14% N", "family": "silicate, aluminate and oxynitride glasses", "design": {"Al": 0, "Mg": 23, "Sr": 0, "La": 0, "Y": 0, "Sc": 0, "Ta": 0, "Ti": 0, "nitrogen": 14}, "nominal_atomic_percent": {"Si": 29.01, "Mg": 8.66, "O": 53.6, "N": 8.72}, "method": "One small cell of this glass, which a learned potential quenched from the melt. r²SCAN in the DFT code relaxed the atoms without spin, in a cell whose volume the potential had set, and HSE06 was run on the result. A gap lies between a cell's highest filled and lowest empty levels at Γ, so tail and defect states count. The formation energy is from the elements' crystals and O₂ and N₂ molecules, with no correction. The quench is many orders of magnitude faster than any real melt's, and the glass has no hydrogen or pores, so a deposited film may be denser or lighter. This composition may crystallise, unmix or lose nitrogen when it is really melted.", "check_against_measurements": "None of these values has been checked against measurements.", "atoms_in_the_cell": {"Mg": 7, "N": 6, "O": 42, "Si": 22}, "shows_crystalline_order": false, "formation_energy_ev_per_atom": -2.619, "r2scan_gap_ev": 3.715, "hse06_gap_ev": 4.632, "relaxation": {"converged": true, "steps": 6, "energy_change_ev": -0.106, "largest_force_left_ev_per_angstrom": 0.05}, "structure_from_the_learned_potential": {"cubic_cell_side_angstrom": 10.047, "positions_angstrom": {"Mg": [[0.586, 7.864, 6.162], [7.279, 5.456, 2.086], [7.277, 1.0, 5.742], [7.282, 3.567, 7.385], [5.114, 3.334, 2.542], [8.374, 6.878, 5.183], [8.293, 2.246, 2.545]], "N": [[9.334, 8.648, 1.965], [9.417, 9.368, 9.152], [6.261, 6.616, 0.715], [6.876, 0.111, 7.783], [5.515, 9.096, 2.022], [1.97, 2.813, 1.413]], "O": [[8.82, 8.331, 6.749], [5.55, 9.91, 4.89], [8.698, 2.043, 6.785], [3.804, 7.154, 1.787], [2.923, 9.775, 5.031], [7.542, 0.26, 0.746], [6.497, 2.844, 5.591], [4.294, 8.267, 9.541], [7.31, 5.312, 5.947], [2.329, 5.392, 0.492], [7.979, 4.972, 9.024], [3.26, 4.754, 2.812], [9.757, 1.167, 1.284], [7.182, 7.486, 8.45], [8.445, 3.886, 1.33], [5.125, 3.793, 0.715], [2.967, 2.32, 3.932], [6.357, 4.471, 3.475], [3.198, 3.564, 8.978], [0.854, 1.261, 5.199], [5.675, 2.607, 8.34], [7.422, 8.335, 3.975], [4.127, 0.396, 7.938], [0.947, 1.233, 7.79], [0.965, 4.065, 3.727], [9.545, 6.19, 0.656], [5.514, 5.159, 8.519], [0.439, 3.963, 9.505], [1.955, 8.835, 8.057], [9.994, 8.498, 4.481], [1.318, 6.715, 2.491], [1.743, 0.459, 2.764], [0.111, 5.96, 5.56], [4.732, 7.782, 4.294], [0.686, 3.554, 6.296], [8.403, 0.651, 3.834], [4.084, 8.179, 6.797], [8.741, 6.28, 3.133], [6.243, 1.739, 2.406], [5.227, 0.85, 0.054], [1.748, 0.333, 0.061], [8.72, 3.764, 4.435]], "Si": [[1.998, 3.883, 0.006], [2.117, 0.914, 4.278], [9.782, 6.96, 2.112], [0.088, 4.438, 5.051], [4.26, 8.927, 5.38], [0.932, 9.972, 8.734], [5.031, 7.758, 0.921], [9.165, 4.68, 0.126], [5.886, 8.766, 3.651], [6.701, 6.134, 9.207], [1.36, 1.203, 1.369], [2.242, 3.475, 2.996], [2.675, 6.059, 1.914], [3.639, 8.908, 8.197], [0.229, 2.002, 6.541], [6.085, 0.535, 1.364], [9.04, 9.771, 0.729], [7.991, 8.885, 8.029], [8.885, 9.184, 3.588], [5.6, 0.916, 8.504], [7.129, 4.131, 4.851], [4.834, 3.795, 9.221]]}}, "structure_relaxed_by_dft": {"cubic_cell_side_angstrom": 10.047, "positions_angstrom": {"Mg": [[0.52, 7.789, 6.141], [7.284, 5.443, 2.096], [7.272, 0.994, 5.762], [7.234, 3.625, 7.384], [5.114, 3.333, 2.538], [8.303, 6.825, 5.17], [8.292, 2.259, 2.567]], "N": [[9.311, 8.632, 1.962], [9.414, 9.381, 9.153], [6.271, 6.609, 0.718], [6.843, 0.091, 7.789], [5.547, 9.089, 2.023], [1.965, 2.833, 1.414]], "O": [[8.795, 8.368, 6.726], [5.603, 9.915, 4.891], [8.701, 2.005, 6.752], [3.796, 7.17, 1.779], [2.985, 9.819, 5.006], [7.549, 0.277, 0.732], [6.48, 2.818, 5.605], [4.331, 8.273, 9.531], [7.304, 5.255, 5.954], [2.322, 5.408, 0.495], [7.98, 4.961, 9.04], [3.25, 4.777, 2.82], [9.762, 1.171, 1.296], [7.204, 7.478, 8.462], [8.457, 3.882, 1.338], [5.113, 3.803, 0.721], [2.99, 2.354, 3.915], [6.35, 4.465, 3.481], [3.192, 3.574, 8.978], [0.861, 1.261, 5.16], [5.665, 2.611, 8.351], [7.43, 8.306, 3.99], [4.109, 0.425, 7.96], [0.957, 1.196, 7.743], [0.952, 4.078, 3.719], [9.561, 6.18, 0.657], [5.534, 5.144, 8.511], [0.442, 3.951, 9.506], [1.971, 8.822, 8.091], [10.026, 8.517, 4.479], [1.313, 6.734, 2.5], [1.77, 0.471, 2.749], [0.043, 5.936, 5.558], [4.756, 7.793, 4.316], [0.662, 3.54, 6.282], [8.395, 0.636, 3.817], [4.114, 8.217, 6.803], [8.749, 6.259, 3.132], [6.239, 1.739, 2.422], [5.215, 0.856, 0.076], [1.754, 0.369, 0.05], [8.696, 3.722, 4.421]], "Si": [[1.999, 3.906, 10.046], [2.148, 0.938, 4.261], [9.774, 6.951, 2.106], [0.05, 4.416, 5.04], [4.304, 8.958, 5.384], [0.936, 9.97, 8.735], [5.049, 7.751, 0.923], [9.173, 4.677, 0.135], [5.91, 8.77, 3.654], [6.709, 6.13, 9.211], [1.357, 1.222, 1.369], [2.237, 3.503, 3.002], [2.666, 6.079, 1.92], [3.651, 8.933, 8.209], [0.225, 1.986, 6.514], [6.095, 0.536, 1.373], [9.04, 9.769, 0.736], [7.983, 8.888, 8.028], [8.898, 9.168, 3.592], [5.591, 0.923, 8.527], [7.106, 4.089, 4.856], [4.829, 3.8, 9.229]]}}, "run_times": ["a learned potential's quench at 7 K/ps in LAMMPS, 4 melts to a run, 4 runs (396 to 403 atoms): 2,985 to 4,294 s each on 4 vCPUs (AMD EPYC, Intel Xeon).", "a learned potential's quench of 6 small cells in LAMMPS (77 atoms): 279 s on 4 vCPUs (AMD EPYC).", "r²SCAN relaxation, 6 runs (77 to 82 atoms): 28 to 78 s each on 16 vCPUs (AMD EPYC, Intel Xeon).", "r²SCAN single point, 6 runs (77 to 82 atoms): 6 to 16 s each on 16 vCPUs (AMD EPYC, Intel Xeon).", "HSE06 single point, 6 runs (77 to 82 atoms): 13 to 51 s each on 16 vCPUs (AMD EPYC, Intel Xeon)."]}